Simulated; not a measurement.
{"property": "segregation of a dopant, solute or vacancy to a planar fault", "host": "AlN", "host_structure": "wurtzite", "fault": "prismatic stacking fault on (1 1 -2 0), with a shift of 1/2[1 -1 0 1]", "guest": "Sn on a site of Al, at a charge of +1", "series": ["Guests on sites of Al at the prismatic stacking fault on (1 1 -2 0), with a shift of 1/2[1 -1 0 1] in wurtzite AlN"], "definition": "A segregation energy is that of the cell with the guest at a site, less that with it at the reference, 11.8 Å from the fault's middle. A negative one means that the fault binds the guest. The cell has a uniform background of opposite charge, and no free carriers. The record is for this charge alone, which needn't be the stable one.", "method": "r²SCAN, with plane waves and PAW, in a fixed periodic cell of 240 sites, in which the faults lie 23 Å apart and the guest 10.0 Å from its images. The learned potential PET-MAD, which knows no charge, relaxed 24 starts, with the guest or its neighbours pushed off each site. r²SCAN relaxed every atom, from each ideal site, shaken and without symmetry. The plane waves faded out smoothly about a cutoff of 510 eV, with Gaussian smearing of 0.01 eV, and energies are taken to zero width. The k-mesh was 2×2×1, shifted off Γ. The DFT code's search for lower electronic states ran on each final structure, and included magnetic ones. HSE06 and PBEsol repeated the main sites as single points on r²SCAN's structures, at 480 and 480 eV. The structures were scaled by 1.002 for PBEsol, which brings the pure host to that functional's own volume. There is no spin–orbit coupling, and no vibration or temperature. Neighbours are listed out to 2.30 Å, or to 1.22 times the nearest one's distance if that is more.", "known_errors": "No segregation energy has been checked against a measurement. Wider or longer cells moved ten guests' energies by 0.003 eV (3%) on average, and at most by 0.019. A search with about three times the starts, and harder shakes, changed one of 32 cases drawn at random by over 0.01 eV: an interstitial H, by 0.08. None of those guests had a lone pair.", "segregation_energy_on_the_site_nearest_the_fault's_middle_eV": {"r2SCAN": -0.079, "HSE06": -0.05, "PBEsol": -0.089}, "agreement": "The methods agree on the sign. They span 0.039, or 54% of their mean size.", "sites": [{"height_ang": -0.9, "segregation_energy_eV": {"r2SCAN": -0.079, "HSE06": -0.05, "PBEsol": -0.089}, "r2SCAN": {"without_the_guest": {"neighbours_ang": "1 N at 1.863, 2 N at 1.898, 1 N at 1.947", "bader_charge_e": 2.49}, "neighbours_ang": "1 N at 2.003, 1 N at 2.034, 1 N at 2.055, 1 N at 2.119", "move_off_the_site_ang": 0.1, "bader_charge_e": 2.02, "gap_on_a_mesh_that_misses_the_band_edges_eV": 3.94}}, {"height_ang": -2.42, "segregation_energy_eV": {"r2SCAN": 0.105, "HSE06": 0.097, "PBEsol": 0.084}, "r2SCAN": {"without_the_guest": {"neighbours_ang": "1 N at 1.845, 1 N at 1.879, 2 N at 1.895", "bader_charge_e": 2.5}, "neighbours_ang": "1 N at 1.986, 1 N at 2.023, 1 N at 2.033, 1 N at 2.042", "move_off_the_site_ang": 0.02, "bader_charge_e": 2.07, "gap_on_a_mesh_that_misses_the_band_edges_eV": 4.58}}, {"height_ang": -3.98, "segregation_energy_eV": {"r2SCAN": 0.007}, "r2SCAN": {"without_the_guest": {"neighbours_ang": "3 N at 1.889, 1 N at 1.899", "bader_charge_e": 2.5}, "neighbours_ang": "2 N at 2.028, 1 N at 2.032, 1 N at 2.049", "move_off_the_site_ang": 0.0, "bader_charge_e": 2.06, "gap_on_a_mesh_that_misses_the_band_edges_eV": 4.48}}, {"height_ang": -5.53, "segregation_energy_eV": {"r2SCAN": 0.001}, "r2SCAN": {"without_the_guest": {"neighbours_ang": "3 N at 1.888, 1 N at 1.900", "bader_charge_e": 2.5}, "neighbours_ang": "3 N at 2.028, 1 N at 2.051", "move_off_the_site_ang": 0.01, "bader_charge_e": 2.06, "gap_on_a_mesh_that_misses_the_band_edges_eV": 4.51}}, {"height_ang": -10.19, "segregation_energy_eV": {"r2SCAN": 0.0}, "r2SCAN": {"without_the_guest": {"neighbours_ang": "3 N at 1.888, 1 N at 1.900", "bader_charge_e": 2.5}, "neighbours_ang": "3 N at 2.028, 1 N at 2.051", "move_off_the_site_ang": 0.0, "bader_charge_e": 2.06, "gap_on_a_mesh_that_misses_the_band_edges_eV": 4.43}}, {"height_ang": 11.75, "role": "the reference", "stands_at_eV": 0.0, "r2SCAN": {"without_the_guest": {"neighbours_ang": "3 N at 1.888, 1 N at 1.900", "bader_charge_e": 2.5}, "neighbours_ang": "3 N at 2.028, 1 N at 2.050", "move_off_the_site_ang": 0.0, "bader_charge_e": 2.06, "gap_on_a_mesh_that_misses_the_band_edges_eV": 4.42}}], "clean_fault_r2SCAN": {"energy_mJ_per_m2": 1136, "expansion_along_the_normal_ang": 0.19, "volume_for_each_site_ang3": 10.49}, "perfect_crystal_r2SCAN": {"space_group": "P6_3mc (186)", "unstrained_cell_to_which_the_indices_refer": {"a_ang": 3.107, "b_ang": 3.107, "c_ang": 4.979, "alpha": 90.0, "beta": 90.0, "gamma": 120.0}, "bulk_modulus_at_fixed_shape_and_sites_GPa": 211, "unstrained_gap_eV": 4.91}, "structures_r2SCAN": {"about": "The atoms are those nearest the guest, in Å from it, with z along the fault's normal.", "cell_ang": [[9.958, 0.0, 0.0], [0.0, 10.763, 0.0], [-2.489, 0.0, 23.493]], "at_a_height_of_-0.9_ang": ["Sn 0.000 0.000 0.000", "N 0.627 0.879 -1.686", "N 0.628 -0.109 1.931", "N -2.055 -0.003 -0.002", "N 0.593 -2.034 0.028", "Al -0.023 -1.960 1.845", "N 3.017 -0.037 -0.007", "Al -0.030 2.646 -1.584", "Al 2.533 0.841 -1.575", "Al 2.535 -0.133 1.842", "Al -2.576 0.850 -1.573", "Al 2.503 -1.920 0.003", "Al -2.571 -0.117 1.842", "Al -0.037 -0.108 -3.168", "Al -2.553 -1.915 0.000", "Al -0.029 -2.832 -1.540", "N -1.917 -1.948 1.791", "N 0.570 3.398 -0.008", "Al -0.035 0.823 3.389"], "at_the_reference": ["Sn 0.000 0.000 0.000", "N 0.626 0.962 1.672", "N 0.626 0.962 -1.672", "N 0.625 -1.930 0.000", "N -2.050 0.001 0.000", "N 3.025 0.001 0.000", "Al 2.536 -1.833 0.000", "Al 2.536 0.916 1.592", "Al 2.536 0.916 -1.592", "Al -2.559 -1.836 0.000", "Al -2.558 0.918 1.595", "Al -2.558 0.918 -1.595", "Al -0.018 2.744 -1.588", "Al -0.018 2.744 1.588", "Al -0.018 -2.742 -1.592", "Al -0.018 -2.742 1.592", "Al -0.017 -0.003 -3.178", "Al -0.017 -0.003 3.178"]}, "run_times": ["r²SCAN relaxation of the perfect crystal, in the DFT code (4 atoms): 10 s on 8 vCPUs (AMD EPYC).", "a search of a boundary's structures on the learned potential PET-MAD (60 atoms): 63 s on 16 vCPUs (AMD EPYC).", "r²SCAN relaxation of a fault, with single points of it and of the perfect crystal, in the DFT code (60 atoms): 410 s on 16 vCPUs (AMD EPYC).", "a search of a guest's sites and forms on the learned potential PET-MAD (240 atoms): 191 s on 16 vCPUs (AMD EPYC).", "r²SCAN runs of the wide cell without a guest, in the DFT code, 2 runs (240 atoms): 15 to 88 s each on 16 vCPUs (AMD EPYC, Intel Xeon).", "r²SCAN relaxation and single point of a guest at one site, in the DFT code, 6 runs (240 atoms): 144 to 332 s each on 16 vCPUs (AMD EPYC, Intel Xeon).", "HSE06 single points on r²SCAN's structures, in the DFT code (240 atoms): 1,192 s on 32 vCPUs (AMD EPYC).", "PBEsol search for the perfect crystal's volume, in the DFT code (4 atoms): 4 s on 8 vCPUs (AMD EPYC).", "PBEsol single points on r²SCAN's structures, in the DFT code, 3 runs (240 atoms): 89 to 113 s each on 16 vCPUs (AMD EPYC, Intel Xeon)."]}